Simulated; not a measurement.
{"series": "Thermal ALD from Ru(EtCp)(dmpd) and CH3OH", "what_changes": "the film or its face", "about": "These values are gathered from the members' own records, and the series may have further members that aren't given here. A pair of members is compared in the methods that have both. The methods disagree on it if two put it in opposite orders, each by more than any stated margin, and it's otherwise too close to tell if one is within that margin. Signs are counted likewise. A percentage is null where the mean size is within the margin. Agreement between methods doesn't show that they're right.", "quantities": [{"quantity": "the lowest temperature at which one dose of the precursor by itself leaves a C atom a nm² in broken ligands, in K", "methods_and_checks": ["Our own mean-field simulations of thermal ALD on one face of the film, every 25 °C from 50 to 650 °C, with rate constants from plane-wave DFT: rev-vdW-DF2's structures and vibrations, and each functional's single points. Doses are 10 Pa of the precursor for 2 s and 100 Pa of each co-reactant for 10 s. optB88-vdW is close kin to rev-vdW-DF2, and RPBE has no dispersion, which can give a molecule a false barrier to landing. The model has only the film's own surface and buries free carbon only where a quantity says so, so it can miss the decomposition that ends a real window. It assumes that by-products never return, so that an uphill cycle can run, that a dose of Si or B limits itself, and that just one layer of a compound film can react in a cycle, and mixes freely. It also assumes that H and a co-reactant's own species don't crowd the precursor's, though in DFT's layers they do. Many windows rest on that, so a note gives rev-vdW-DF2's value with shared crowding where it differs. Each cycle has its own list of steps, whose choice can change a carbon-bearing precursor's growth hundreds of times, and decide whether there is any. A full layer can jam, since a step's products need their whole size in it, which can give a false lack of growth. Growth can be very sensitive to those sizes: making one residue 7% smaller cut one cycle's a hundredfold, and giving fragments that differ only in H their own sizes, in place of one, moved some onsets by over 200 K, in several functionals alike. Growth counts as the film's where it's near its composition, the precursor doesn't go on depositing with its residues, and no one foreign solid stays favoured, with over one atom a nm² of its foreign elements on the face, through all the doses (in unlimited growth, the precursor's) of the last cycle, or of most of the last ones where they swing. One usually is after some dose, so a real film may be impure. Growth doesn't count as self-limited where a longer dose of the precursor, or of a co-reactant with Al or Zn, was found to raise the deposit steeply, to several layers. All four functionals put every checked deposition from a halide, a carbonyl or RuO4 too far uphill, by about half of its enthalpy's mean size, so a lack of growth, or etching, may be false even where they agree. This model missed our pass mark against published processes (70% of each outcome right, and temperatures within 50 K, better than guessing their median and 75% in order). So did an earlier version, whose cases guided its changes. It ran at its own doses, on flat faces, and is fitted to no case, but wasn't built blind to any. Growth counted, self-limited or not, at any temperature that the paper tried, unless one foreign solid stayed favoured. The figures are rev-vdW-DF2's. Its new cases are too few for a pass. Of 6 processes that grew the metal, it grew it in 3, but all of those are just old cases with one more dose. In 6 that grew an oxide or a nitride, it grew no metal, but nothing else either. For 7 precursors, its temperatures of decomposition were a mean 219 K from the published ones (42% of the absolute temperature; +162 K with its sign), or 120 K (23%; +40 K) if their carbon can become graphite, against 85 K for guessing their median. Many of the published ones are only upper bounds, and one is disputed. On the old cases, which are no test of the changes, it grew the metal in 19 of the 24 that did (RPBE in 4, and rev-vdW-DF2 in 2 if every adsorbate crowds every other), and wrongly in 3 of the 11 that didn't. It was off by 78 K (16%; +58 K) in 18 lowest reported temperatures of growth, against 47 K for guessing, and by 267 K (50%; +255 K) in 8 of decomposition, or 126 K (24%; +37 K) with graphite, against 86 K. Temperatures outside 50 to 650 °C count as those ends, and without graphite 9 of the 15 precursors didn't decompose below 650 °C. Most of the processes that grew the metal burn the ligands of Ru, Rh or Ir, and none confirms the model's growth from a chloride, or of a silicide or an aluminide. The model also missed our pass mark on published processes for Co, Cu, Ni, Pt, W and four nitrides, with no silicide or aluminide among them. They were listed beforehand, but the model was then changed after runs on closely related cycles, and a few weren't calculated. In rev-vdW-DF2 it grew the metal in 13 of 15 that did (7 if every adsorbate crowds every other, and 4 in RPBE), though two of those were only a Cu precursor's own decomposition. The count stayed at 13 until more of nitrogen's steps were added, which made it 14, but that came after these results had been seen, so the gain is no test. It grew the metal in just 2 of 12 more that had been set aside as poorer tests. It grew a conducting nitride in 2 of 10 that did, and only from 450 °C. Of 28 that gave an oxide, another nitride or nothing, it wrongly grew the conductor in 11 (4 with that crowding), and nothing in 14. With O₂ or O₃ as the only co-reactant, all 12 processes of Co, Cu, Ni and W really gave oxides, but it gave the metal in 7. It was off by a mean 122 K (23% of the absolute temperature; +89 K with its sign) in 11 lowest reported temperatures of growth, most of all on the nitrides, against 79 K for guessing their median. In 11 temperatures of decomposition, many only bounds and none on Cu or Ni, it was off by 264 K (51%; +264 K), or 135 K (26%; +84 K) with graphite, against 66 K. Those figures count as 650 °C the 2 that didn't grow below that, and the 7 that didn't decompose (1 with graphite)."], "members": [{"member": "Ru(0001)", "note": "None up to 923 K in RPBE. Perhaps lower in rev-vdW-DF2, r²SCAN+rVV10 and optB88-vdW. The precursor's carbon has no sink in the model's main runs, so any that stays shuts the face, and limits the growth by assumption. A lack of deposition by the precursor alone, or a window's upper end, is therefore no sign that it's stable. In the other limit, if its carbon can also become graphite with no barrier, which may be too easy, the precursor alone first goes on depositing at 250 °C in rev-vdW-DF2. Only bare C atoms and chains become graphite, so any other fragments can jam the face, and delay that by over 100 K.", "rev-vdW-DF2": 323.0, "r²SCAN+rVV10": 323.0, "optB88-vdW": 323.0}, {"member": "Ru(10-11)", "note": "None up to 923 K in RPBE. Perhaps lower in rev-vdW-DF2, r²SCAN+rVV10 and optB88-vdW. The precursor's carbon has no sink in the model's main runs, so any that stays shuts the face, and limits the growth by assumption. A lack of deposition by the precursor alone, or a window's upper end, is therefore no sign that it's stable. In the other limit, if its carbon can also become graphite with no barrier, which may be too easy, the precursor alone first goes on depositing at 300 °C in rev-vdW-DF2. Only bare C atoms and chains become graphite, so any other fragments can jam the face, and delay that by over 100 K.", "rev-vdW-DF2": 323.0, "r²SCAN+rVV10": 323.0, "optB88-vdW": 323.0}, {"member": "Ru(10-15)", "note": "Perhaps lower in rev-vdW-DF2, r²SCAN+rVV10, optB88-vdW and RPBE. In the model all sites are alike, and each fragment and top has the best place that was found, so on this face every site can act as the step's edge, and the terraces have no paths of their own. As the precursor lands, a ligand already lets go of much of its hold on the metal, so its binding includes that, and its first barriers aren't those of the whole molecule. Whether a search finds such a form is partly chance, and can make similar precursors' binding differ by over 2 eV. The precursor's carbon has no sink in the model's main runs, so any that stays shuts the face, and limits the growth by assumption. A lack of deposition by the precursor alone, or a window's upper end, is therefore no sign that it's stable. In the other limit, if its carbon can also become graphite with no barrier, which may be too easy, the precursor alone first goes on depositing at 275 °C in rev-vdW-DF2. Only bare C atoms and chains become graphite, so any other fragments can jam the face, and delay that by over 100 K.", "rev-vdW-DF2": 323.0, "r²SCAN+rVV10": 323.0, "optB88-vdW": 323.0, "RPBE": 323.0}], "agreement": {"margin": 25.0, "all methods but RPBE": {"on_each_member's_sign": {"agree": 3, "disagree": 0}, "on_each_pair's_order": {"agree": 0, "disagree": 0, "too_close_to_tell": 3}}, "all methods": {"on_each_member's_sign": {"agree": 3, "disagree": 0}, "on_each_pair's_order": {"agree": 0, "disagree": 0, "too_close_to_tell": 3}}, "r²SCAN+rVV10 against rev-vdW-DF2": {"on_each_member's_sign": {"agree": 3, "disagree": 0}, "on_each_pair's_order": {"agree": 0, "disagree": 0, "too_close_to_tell": 3}, "mean_difference": 0.0, "mean_absolute_difference_as_percent_of_the_mean_size": 0.0, "mean_absolute_difference_in_changes_between_members_as_percent_of_their_mean_size": null}, "optB88-vdW against rev-vdW-DF2": {"on_each_member's_sign": {"agree": 3, "disagree": 0}, "on_each_pair's_order": {"agree": 0, "disagree": 0, "too_close_to_tell": 3}, "mean_difference": 0.0, "mean_absolute_difference_as_percent_of_the_mean_size": 0.0, "mean_absolute_difference_in_changes_between_members_as_percent_of_their_mean_size": null}}}, {"quantity": "the lowest temperature at which the precursor by itself goes on depositing if its carbon can also become graphite with no barrier, in K", "methods_and_checks": ["Our own mean-field simulations of thermal ALD on one face of the film, every 25 °C from 50 to 650 °C, with rate constants from plane-wave DFT: rev-vdW-DF2's structures and vibrations, and each functional's single points. Doses are 10 Pa of the precursor for 2 s and 100 Pa of each co-reactant for 10 s. optB88-vdW is close kin to rev-vdW-DF2, and RPBE has no dispersion, which can give a molecule a false barrier to landing. The model has only the film's own surface and buries free carbon only where a quantity says so, so it can miss the decomposition that ends a real window. It assumes that by-products never return, so that an uphill cycle can run, that a dose of Si or B limits itself, and that just one layer of a compound film can react in a cycle, and mixes freely. It also assumes that H and a co-reactant's own species don't crowd the precursor's, though in DFT's layers they do. Many windows rest on that, so a note gives rev-vdW-DF2's value with shared crowding where it differs. Each cycle has its own list of steps, whose choice can change a carbon-bearing precursor's growth hundreds of times, and decide whether there is any. A full layer can jam, since a step's products need their whole size in it, which can give a false lack of growth. Growth can be very sensitive to those sizes: making one residue 7% smaller cut one cycle's a hundredfold, and giving fragments that differ only in H their own sizes, in place of one, moved some onsets by over 200 K, in several functionals alike. Growth counts as the film's where it's near its composition, the precursor doesn't go on depositing with its residues, and no one foreign solid stays favoured, with over one atom a nm² of its foreign elements on the face, through all the doses (in unlimited growth, the precursor's) of the last cycle, or of most of the last ones where they swing. One usually is after some dose, so a real film may be impure. Growth doesn't count as self-limited where a longer dose of the precursor, or of a co-reactant with Al or Zn, was found to raise the deposit steeply, to several layers. All four functionals put every checked deposition from a halide, a carbonyl or RuO4 too far uphill, by about half of its enthalpy's mean size, so a lack of growth, or etching, may be false even where they agree. This model missed our pass mark against published processes (70% of each outcome right, and temperatures within 50 K, better than guessing their median and 75% in order). So did an earlier version, whose cases guided its changes. It ran at its own doses, on flat faces, and is fitted to no case, but wasn't built blind to any. Growth counted, self-limited or not, at any temperature that the paper tried, unless one foreign solid stayed favoured. The figures are rev-vdW-DF2's. Its new cases are too few for a pass. Of 6 processes that grew the metal, it grew it in 3, but all of those are just old cases with one more dose. In 6 that grew an oxide or a nitride, it grew no metal, but nothing else either. For 7 precursors, its temperatures of decomposition were a mean 219 K from the published ones (42% of the absolute temperature; +162 K with its sign), or 120 K (23%; +40 K) if their carbon can become graphite, against 85 K for guessing their median. Many of the published ones are only upper bounds, and one is disputed. On the old cases, which are no test of the changes, it grew the metal in 19 of the 24 that did (RPBE in 4, and rev-vdW-DF2 in 2 if every adsorbate crowds every other), and wrongly in 3 of the 11 that didn't. It was off by 78 K (16%; +58 K) in 18 lowest reported temperatures of growth, against 47 K for guessing, and by 267 K (50%; +255 K) in 8 of decomposition, or 126 K (24%; +37 K) with graphite, against 86 K. Temperatures outside 50 to 650 °C count as those ends, and without graphite 9 of the 15 precursors didn't decompose below 650 °C. Most of the processes that grew the metal burn the ligands of Ru, Rh or Ir, and none confirms the model's growth from a chloride, or of a silicide or an aluminide. The model also missed our pass mark on published processes for Co, Cu, Ni, Pt, W and four nitrides, with no silicide or aluminide among them. They were listed beforehand, but the model was then changed after runs on closely related cycles, and a few weren't calculated. In rev-vdW-DF2 it grew the metal in 13 of 15 that did (7 if every adsorbate crowds every other, and 4 in RPBE), though two of those were only a Cu precursor's own decomposition. The count stayed at 13 until more of nitrogen's steps were added, which made it 14, but that came after these results had been seen, so the gain is no test. It grew the metal in just 2 of 12 more that had been set aside as poorer tests. It grew a conducting nitride in 2 of 10 that did, and only from 450 °C. Of 28 that gave an oxide, another nitride or nothing, it wrongly grew the conductor in 11 (4 with that crowding), and nothing in 14. With O₂ or O₃ as the only co-reactant, all 12 processes of Co, Cu, Ni and W really gave oxides, but it gave the metal in 7. It was off by a mean 122 K (23% of the absolute temperature; +89 K with its sign) in 11 lowest reported temperatures of growth, most of all on the nitrides, against 79 K for guessing their median. In 11 temperatures of decomposition, many only bounds and none on Cu or Ni, it was off by 264 K (51%; +264 K), or 135 K (26%; +84 K) with graphite, against 66 K. Those figures count as 650 °C the 2 that didn't grow below that, and the 7 that didn't decompose (1 with graphite)."], "members": [{"member": "Ru(0001)", "note": "No temperature can be given in RPBE. The precursor's carbon has no sink in the model's main runs, so any that stays shuts the face, and limits the growth by assumption. A lack of deposition by the precursor alone, or a window's upper end, is therefore no sign that it's stable. In the other limit, if its carbon can also become graphite with no barrier, which may be too easy, the precursor alone first goes on depositing at 250 °C in rev-vdW-DF2. Only bare C atoms and chains become graphite, so any other fragments can jam the face, and delay that by over 100 K.", "rev-vdW-DF2": 523.0, "r²SCAN+rVV10": 548.0, "optB88-vdW": 523.0}, {"member": "Ru(10-11)", "note": "No temperature can be given in RPBE. The precursor's carbon has no sink in the model's main runs, so any that stays shuts the face, and limits the growth by assumption. A lack of deposition by the precursor alone, or a window's upper end, is therefore no sign that it's stable. In the other limit, if its carbon can also become graphite with no barrier, which may be too easy, the precursor alone first goes on depositing at 300 °C in rev-vdW-DF2. Only bare C atoms and chains become graphite, so any other fragments can jam the face, and delay that by over 100 K.", "rev-vdW-DF2": 573.0, "r²SCAN+rVV10": 623.0, "optB88-vdW": 573.0}, {"member": "Ru(10-15)", "note": "In the model all sites are alike, and each fragment and top has the best place that was found, so on this face every site can act as the step's edge, and the terraces have no paths of their own. As the precursor lands, a ligand already lets go of much of its hold on the metal, so its binding includes that, and its first barriers aren't those of the whole molecule. Whether a search finds such a form is partly chance, and can make similar precursors' binding differ by over 2 eV. The precursor's carbon has no sink in the model's main runs, so any that stays shuts the face, and limits the growth by assumption. A lack of deposition by the precursor alone, or a window's upper end, is therefore no sign that it's stable. In the other limit, if its carbon can also become graphite with no barrier, which may be too easy, the precursor alone first goes on depositing at 275 °C in rev-vdW-DF2. Only bare C atoms and chains become graphite, so any other fragments can jam the face, and delay that by over 100 K.", "rev-vdW-DF2": 548.0, "r²SCAN+rVV10": 598.0, "optB88-vdW": 573.0, "RPBE": 548.0}], "agreement": {"margin": 25.0, "all methods but RPBE": {"on_each_member's_sign": {"agree": 3, "disagree": 0}, "on_each_pair's_order": {"agree": 1, "disagree": 0, "too_close_to_tell": 2}}, "all methods": {"on_each_member's_sign": {"agree": 3, "disagree": 0}, "on_each_pair's_order": {"agree": 1, "disagree": 0, "too_close_to_tell": 2}}, "r²SCAN+rVV10 against rev-vdW-DF2": {"on_each_member's_sign": {"agree": 3, "disagree": 0}, "on_each_pair's_order": {"agree": 1, "disagree": 0, "too_close_to_tell": 2}, "mean_difference": 41.7, "mean_absolute_difference_as_percent_of_the_mean_size": 7.6, "mean_absolute_difference_in_changes_between_members_as_percent_of_their_mean_size": 50.0}, "optB88-vdW against rev-vdW-DF2": {"on_each_member's_sign": {"agree": 3, "disagree": 0}, "on_each_pair's_order": {"agree": 1, "disagree": 0, "too_close_to_tell": 2}, "mean_difference": 8.33, "mean_absolute_difference_as_percent_of_the_mean_size": 1.5, "mean_absolute_difference_in_changes_between_members_as_percent_of_their_mean_size": 50.0}}}, {"quantity": "the width of the film's window of self-limited growth up to 400 °C, in K (25 for each temperature in it)", "methods_and_checks": ["Our own mean-field simulations of thermal ALD on one face of the film, every 25 °C from 50 to 650 °C, with rate constants from plane-wave DFT: rev-vdW-DF2's structures and vibrations, and each functional's single points. Doses are 10 Pa of the precursor for 2 s and 100 Pa of each co-reactant for 10 s. optB88-vdW is close kin to rev-vdW-DF2, and RPBE has no dispersion, which can give a molecule a false barrier to landing. The model has only the film's own surface and buries free carbon only where a quantity says so, so it can miss the decomposition that ends a real window. It assumes that by-products never return, so that an uphill cycle can run, that a dose of Si or B limits itself, and that just one layer of a compound film can react in a cycle, and mixes freely. It also assumes that H and a co-reactant's own species don't crowd the precursor's, though in DFT's layers they do. Many windows rest on that, so a note gives rev-vdW-DF2's value with shared crowding where it differs. Each cycle has its own list of steps, whose choice can change a carbon-bearing precursor's growth hundreds of times, and decide whether there is any. A full layer can jam, since a step's products need their whole size in it, which can give a false lack of growth. Growth can be very sensitive to those sizes: making one residue 7% smaller cut one cycle's a hundredfold, and giving fragments that differ only in H their own sizes, in place of one, moved some onsets by over 200 K, in several functionals alike. Growth counts as the film's where it's near its composition, the precursor doesn't go on depositing with its residues, and no one foreign solid stays favoured, with over one atom a nm² of its foreign elements on the face, through all the doses (in unlimited growth, the precursor's) of the last cycle, or of most of the last ones where they swing. One usually is after some dose, so a real film may be impure. Growth doesn't count as self-limited where a longer dose of the precursor, or of a co-reactant with Al or Zn, was found to raise the deposit steeply, to several layers. All four functionals put every checked deposition from a halide, a carbonyl or RuO4 too far uphill, by about half of its enthalpy's mean size, so a lack of growth, or etching, may be false even where they agree. This model missed our pass mark against published processes (70% of each outcome right, and temperatures within 50 K, better than guessing their median and 75% in order). So did an earlier version, whose cases guided its changes. It ran at its own doses, on flat faces, and is fitted to no case, but wasn't built blind to any. Growth counted, self-limited or not, at any temperature that the paper tried, unless one foreign solid stayed favoured. The figures are rev-vdW-DF2's. Its new cases are too few for a pass. Of 6 processes that grew the metal, it grew it in 3, but all of those are just old cases with one more dose. In 6 that grew an oxide or a nitride, it grew no metal, but nothing else either. For 7 precursors, its temperatures of decomposition were a mean 219 K from the published ones (42% of the absolute temperature; +162 K with its sign), or 120 K (23%; +40 K) if their carbon can become graphite, against 85 K for guessing their median. Many of the published ones are only upper bounds, and one is disputed. On the old cases, which are no test of the changes, it grew the metal in 19 of the 24 that did (RPBE in 4, and rev-vdW-DF2 in 2 if every adsorbate crowds every other), and wrongly in 3 of the 11 that didn't. It was off by 78 K (16%; +58 K) in 18 lowest reported temperatures of growth, against 47 K for guessing, and by 267 K (50%; +255 K) in 8 of decomposition, or 126 K (24%; +37 K) with graphite, against 86 K. Temperatures outside 50 to 650 °C count as those ends, and without graphite 9 of the 15 precursors didn't decompose below 650 °C. Most of the processes that grew the metal burn the ligands of Ru, Rh or Ir, and none confirms the model's growth from a chloride, or of a silicide or an aluminide. The model also missed our pass mark on published processes for Co, Cu, Ni, Pt, W and four nitrides, with no silicide or aluminide among them. They were listed beforehand, but the model was then changed after runs on closely related cycles, and a few weren't calculated. In rev-vdW-DF2 it grew the metal in 13 of 15 that did (7 if every adsorbate crowds every other, and 4 in RPBE), though two of those were only a Cu precursor's own decomposition. The count stayed at 13 until more of nitrogen's steps were added, which made it 14, but that came after these results had been seen, so the gain is no test. It grew the metal in just 2 of 12 more that had been set aside as poorer tests. It grew a conducting nitride in 2 of 10 that did, and only from 450 °C. Of 28 that gave an oxide, another nitride or nothing, it wrongly grew the conductor in 11 (4 with that crowding), and nothing in 14. With O₂ or O₃ as the only co-reactant, all 12 processes of Co, Cu, Ni and W really gave oxides, but it gave the metal in 7. It was off by a mean 122 K (23% of the absolute temperature; +89 K with its sign) in 11 lowest reported temperatures of growth, most of all on the nitrides, against 79 K for guessing their median. In 11 temperatures of decomposition, many only bounds and none on Cu or Ni, it was off by 264 K (51%; +264 K), or 135 K (26%; +84 K) with graphite, against 66 K. Those figures count as 650 °C the 2 that didn't grow below that, and the 7 that didn't decompose (1 with graphite)."], "members": [{"member": "Ru(0001)", "note": "The precursor's carbon has no sink in the model's main runs, so any that stays shuts the face, and limits the growth by assumption. A lack of deposition by the precursor alone, or a window's upper end, is therefore no sign that it's stable. In the other limit, if its carbon can also become graphite with no barrier, which may be too easy, the precursor alone first goes on depositing at 250 °C in rev-vdW-DF2. Only bare C atoms and chains become graphite, so any other fragments can jam the face, and delay that by over 100 K.", "rev-vdW-DF2": 0.0, "r²SCAN+rVV10": 0.0, "optB88-vdW": 0.0, "RPBE": 0.0}, {"member": "Ru(10-11)", "note": "The precursor's carbon has no sink in the model's main runs, so any that stays shuts the face, and limits the growth by assumption. A lack of deposition by the precursor alone, or a window's upper end, is therefore no sign that it's stable. In the other limit, if its carbon can also become graphite with no barrier, which may be too easy, the precursor alone first goes on depositing at 300 °C in rev-vdW-DF2. Only bare C atoms and chains become graphite, so any other fragments can jam the face, and delay that by over 100 K.", "rev-vdW-DF2": 0.0, "r²SCAN+rVV10": 0.0, "optB88-vdW": 0.0, "RPBE": 0.0}, {"member": "Ru(10-15)", "note": "In the model all sites are alike, and each fragment and top has the best place that was found, so on this face every site can act as the step's edge, and the terraces have no paths of their own. As the precursor lands, a ligand already lets go of much of its hold on the metal, so its binding includes that, and its first barriers aren't those of the whole molecule. Whether a search finds such a form is partly chance, and can make similar precursors' binding differ by over 2 eV. The precursor's carbon has no sink in the model's main runs, so any that stays shuts the face, and limits the growth by assumption. A lack of deposition by the precursor alone, or a window's upper end, is therefore no sign that it's stable. In the other limit, if its carbon can also become graphite with no barrier, which may be too easy, the precursor alone first goes on depositing at 275 °C in rev-vdW-DF2. Only bare C atoms and chains become graphite, so any other fragments can jam the face, and delay that by over 100 K.", "rev-vdW-DF2": 0.0, "r²SCAN+rVV10": 0.0, "optB88-vdW": 0.0, "RPBE": 0.0}], "agreement": {"margin": 25.0, "all methods but RPBE": {"on_each_member's_sign": {"agree": 0, "disagree": 0, "too_close_to_tell": 3}, "on_each_pair's_order": {"agree": 0, "disagree": 0, "too_close_to_tell": 3}}, "all methods": {"on_each_member's_sign": {"agree": 0, "disagree": 0, "too_close_to_tell": 3}, "on_each_pair's_order": {"agree": 0, "disagree": 0, "too_close_to_tell": 3}}, "r²SCAN+rVV10 against rev-vdW-DF2": {"on_each_member's_sign": {"agree": 0, "disagree": 0, "too_close_to_tell": 3}, "on_each_pair's_order": {"agree": 0, "disagree": 0, "too_close_to_tell": 3}, "mean_difference": 0.0, "mean_absolute_difference_as_percent_of_the_mean_size": null, "mean_absolute_difference_in_changes_between_members_as_percent_of_their_mean_size": null}, "optB88-vdW against rev-vdW-DF2": {"on_each_member's_sign": {"agree": 0, "disagree": 0, "too_close_to_tell": 3}, "on_each_pair's_order": {"agree": 0, "disagree": 0, "too_close_to_tell": 3}, "mean_difference": 0.0, "mean_absolute_difference_as_percent_of_the_mean_size": null, "mean_absolute_difference_in_changes_between_members_as_percent_of_their_mean_size": null}, "RPBE against rev-vdW-DF2": {"on_each_member's_sign": {"agree": 0, "disagree": 0, "too_close_to_tell": 3}, "on_each_pair's_order": {"agree": 0, "disagree": 0, "too_close_to_tell": 3}, "mean_difference": 0.0, "mean_absolute_difference_as_percent_of_the_mean_size": null, "mean_absolute_difference_in_changes_between_members_as_percent_of_their_mean_size": null}}}]}